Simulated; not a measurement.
{"series": "Adsorption of water and the alcohols, ROH, on θ-TaN(0001), with a full layer of NH in the places of the next N", "what_changes": "the group R", "about": "These values are gathered from the members' own records, and the series may have further members that aren't given here. A pair of members is compared in the methods that have both. The methods disagree on it if two put it in opposite orders, each by more than any stated margin, and it's otherwise too close to tell if one is within that margin. Signs are counted likewise. A percentage is null where the mean size is within the margin. Agreement between methods doesn't show that they're right.", "quantities": [{"quantity": "adsorption energy, in eV", "methods_and_checks": ["Plane-wave PAW DFT, with one adsorbate in a periodic slab's cell. A learned potential proposed the poses, r²SCAN+rVV10 relaxed the best, and the other functionals took its lowest structure, which they relaxed again on metals and left as it was elsewhere, so another form may be lower in them. Each value is for the lowest structure found in which the adsorbate stays whole, counted from the clean slab and the free adsorbate, and is negative for binding. A member that reacted in every start, or in effect in its lowest structure, is missing. Reactions weren't searched for and no barrier was calculated, so a member with no remark on a lower product may be only metastable too. Members can also differ in their cell, as each one's coverage shows, and unlike surfaces in their slab's thickness and in how fully they're ended."], "members": [{"member": "H2O", "note": "1.1 per nm²; hydrogen-bonded; its class is unchecked against measurements", "r²SCAN+rVV10": -0.32, "rev-vdW-DF2": -0.24, "vdW-DF2": -0.23}, {"member": "MeOH", "note": "1.1 per nm²; hydrogen-bonded; its class is unchecked against measurements", "r²SCAN+rVV10": -0.43, "rev-vdW-DF2": -0.34, "vdW-DF2": -0.31}, {"member": "EtOH", "note": "1.1 per nm²; hydrogen-bonded; its class is unchecked against measurements", "r²SCAN+rVV10": -0.48, "rev-vdW-DF2": -0.39, "vdW-DF2": -0.36}, {"member": "iPrOH", "note": "1.1 per nm²; hydrogen-bonded; its class is unchecked against measurements", "r²SCAN+rVV10": -0.52, "rev-vdW-DF2": -0.42, "vdW-DF2": -0.4}], "agreement": {"margin": 0.05, "all methods": {"on_each_member's_sign": {"agree": 4, "disagree": 0}, "on_each_pair's_order": {"agree": 4, "disagree": 0, "too_close_to_tell": 2}}, "rev-vdW-DF2 against r²SCAN+rVV10": {"on_each_member's_sign": {"agree": 4, "disagree": 0}, "on_each_pair's_order": {"agree": 4, "disagree": 0, "too_close_to_tell": 2}, "mean_difference": 0.09, "mean_absolute_difference_as_percent_of_the_mean_size": 20.6, "mean_absolute_difference_in_changes_between_members_as_percent_of_their_mean_size": 9.2}, "vdW-DF2 against r²SCAN+rVV10": {"on_each_member's_sign": {"agree": 4, "disagree": 0}, "on_each_pair's_order": {"agree": 4, "disagree": 0, "too_close_to_tell": 2}, "mean_difference": 0.112, "mean_absolute_difference_as_percent_of_the_mean_size": 25.7, "mean_absolute_difference_in_changes_between_members_as_percent_of_their_mean_size": 13.8}}}]}